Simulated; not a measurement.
{"material": "P-4m2 AlInP₂(100) [zincblende (110)] on Fm-3m SrSe(100)", "family": "junctions of semiconductors and insulators", "design": {"substrate": "SrSe", "film": "AlInP2", "fit": 1}, "method": "One abrupt interface between two stoichiometric slabs in vacuum, at 0 K, with the film strained to the substrate. Indices are on the axes of each space group's standard setting. Each crystal was relaxed beforehand in r²SCAN+rVV10 in VASP. The learned potential PET-MAD ranked its faces and endings, and with D3 chose the arrangement, and but for magnetic metals and some other magnets set the film's thinning and inner displacements and each slab's far face, which DFT holds as they are. r²SCAN+rVV10 in our DFT code (PAW, 480 eV, dipole correction) relaxed up to 6 Å on each side of the interface, and the same atoms of each slab alone, for up to three pairs of endings. The values are those of the pair with the highest work of separation less the cost of its two cuts, which is the potential's less what the bare slabs gain in DFT. Band edges are those of the unstrained bulk crystals in HSE06, plus any spin–orbit shift from r²SCAN in VASP, lined up by the atoms' potentials in each slab's middle, and followed to the interface along any field there.", "check_against_measurements": {"summary": "The valence offsets were compared with published measurements on 103 pairs, whatever face was measured, and the conduction offsets on 40, many of them derived from measured gaps. They were 0.91 and 0.93 eV off (root mean square). Half of the valence offsets were within 0.38 eV, but 19 missed by over 1 eV, and the worst by 3.9 eV. Sorted afterwards, those with a face that is said to be made neutral by a partly filled plane, or with a warning of a field, did no better than predicting no change, and those with a gap of over 6 eV were about 1.2 eV off. The work and the dipole are unchecked. About a fifth of the library was added after this comparison: most of its magnets, ordered alloys and semimetals, every crystal of over 24 atoms, and those with Pr, Nd or a noble gas.", "properties": {"valence offset": {"bar": "missed, with a mean error in a change of 0.92 eV, against a bar of 0.35 and 1.76 for predicting no change", "least_change_taken_as_resolved": "0.95 eV"}, "conduction offset": {"bar": "missed, with a mean error in a change of 0.70 eV, against a bar of 0.35 and 1.42 for predicting no change", "least_change_taken_as_resolved": "0.95 eV"}}}, "known_limit": "Our DFT code often warns that a k-mesh, which is shifted off Γ, lacks the crystal's symmetry. For 107 bulk crystals with that warning, the HSE06 gaps were within 0.1 eV of VASP's. Its effect on the slabs is untested.", "warnings": ["Under this face, AlInP₂'s ordered cell has planes with unlike shares of In and Al, where a random alloy's are alike. So its bare levels and the values belong to this ordering and ending, and needn't be the alloy's.", "AlInP₂ is a small ordered cell, which stands for a crystal whose mixed atoms are usually disordered. Its gap and band edges may differ from a random one's by a few tenths of an eV.", "Nothing tests how far the two crystals would react in time, or whether this interface could be grown. Other faces, endings or oxygen contents can give very different values."], "substrate": {"formula": "SrSe", "space_group": "Fm-3m", "lattice_lengths_A": [6.251, 6.251, 6.251], "face": "(100)", "cells_in_the_ending": 1, "outer_planes_before_relaxing": "SrSe, SrSe at 3.1 Å", "on_the_relaxed_bare_face": "each element's outermost atom lies at a depth of 0.0 Å for Se and 0.1 Å for Sr", "hse06_gap_eV": 2.94, "r2scan_rvv10_gap_without_spin_orbit_coupling_eV": 2.6, "spin_orbit_coupling_included": true, "bare_ionisation_energy_eV": 4.91, "bare_electron_affinity_eV": 1.97}, "film": {"formula": "AlInP2", "space_group": "P-4m2", "lattice_lengths_A": [4.0, 4.0, 5.688], "face": "(100)", "cells_in_the_ending": 1, "outer_planes_before_relaxing": "InP, AlP at 2.0 Å", "on_the_relaxed_bare_face": "each element's outermost atom lies at a depth of 0.0 Å for P, 0.6 Å for In and 2.0 Å for Al", "note": "The lattice lengths are the unstrained crystal's, and the bare levels the strained film's.", "hse06_gap_eV": 2.19, "r2scan_rvv10_gap_without_spin_orbit_coupling_eV": 1.84, "spin_orbit_coupling_included": true, "bare_ionisation_energy_eV": 5.86, "bare_electron_affinity_eV": 3.67}, "fit": "5 cells of AlInP₂(100) on 6 of SrSe(100), with [02-1] along [01-3], in 117.2 Å² and 172 atoms; the film is strained by +4.3% and −1.1% in the plane and −1.4% along its normal", "values": {"valence_offset_eV": 0.43, "conduction_offset_eV": -0.33, "work_of_separation_J_per_m2": 0.42, "shortest_distance_across_A": 2.82, "interface_dipole_eV": 1.38, "alignment": "straddling (type I), with the lower conduction edge in AlInP₂ and the higher valence edge in AlInP₂"}, "standard_errors": {"valence_offset_eV": 0.02, "conduction_offset_eV": 0.02, "interface_dipole_eV": 0.05, "shortest_distance_across_A": 0.16}, "definitions": {"valence_offset_eV": "The film's valence edge less the substrate's.", "conduction_offset_eV": "The film's conduction edge less the substrate's.", "work_of_separation_J_per_m2": "The energy to part the interface into two relaxed slabs, with the film still strained.", "shortest_distance_across_A": "The shortest distance between an atom of the substrate and one of the film.", "interface_dipole_eV": "How far joining raises the film's levels against the substrate's, from where a common vacuum level puts them.", "standard_errors": "Rough allowances for tied endings, a field in a slab, charge in r²SCAN's bands or a semimetal's gap on the k-mesh. They aren't statistical, and leave out the method's own error."}, "search": ["the learned potential PET-MAD, with D3's dispersion, relaxed 32 placings of 2 pairs of endings, and has a work of separation of 0.41 J/m² for this one", "SrSe ends, before relaxing and in one cell of its face, in SrSe, SrSe at 3.1 Å", "AlInP₂ ends, before relaxing and in one cell of its face, in InP, AlP at 2.0 Å", "AlInP₂'s indices are on its ordered cell's axes, and its (100) is the (110) face of its parent zincblende"], "other_endings": ["in the same DFT with AlInP₂ ending in AlP, InP at 2.0 Å, which ranks 0.01 J/m² behind: valence offset +0.39 eV, conduction offset −0.36 eV, dipole +1.49 eV and work of separation 0.42 J/m², with a bare ionisation energy of 6.00 eV for AlInP₂ and Al–Se nearest across (its joined cell's furthest atom, of Se, moved 0.83 Å)", "another pair of endings ties with the first, in this ranking or in the potential's alone, so its values could have come first"], "bonding": "shortest distance across 2.82 Å (In–Se, the film's atom first); contacts within 1.17 times their covalent radii and 0.7 Å of both atoms' shortest: In–Se 2.6 per nm² at 2.82–2.97 Å, P–Sr 4.3 per nm² at 2.98–3.36 Å, In–Sr 2.6 per nm² at 3.52–3.93 Å", "structure": {"cell_A": [[4.42, 8.84, 0.0], [-8.84, 8.84, 0.0], [0.0, 0.0, 50.4]], "symbols": "Sr Se Sr Se Sr Se Sr Se Sr Se Sr Se Sr Se Sr Se Sr Se Sr Se Sr Se Sr Se Sr Se Sr Se Sr Se Sr Se Sr Se Sr Se Sr Se Sr Se Sr Se Sr Se Sr Se Sr Se Sr Se Sr Se Sr Se Sr Se Sr Se Sr Se Sr Se Sr Se Sr Se Sr Se Sr Se Sr Se Al P In P Al P In P Al P In P Al P In P Al P In P Al P In P Al P In P Al P In P Al P In P Al P In P Al P In P Al P In P Al P In P Al P In P Al P In P Al P In P Al P In P Al P In P Al P In P Al P In P Al P In P Al P In P Al P In P Al P In P Al P In P", "substrate_atoms": 72, "positions_from_the_learned_potential_A": [[-2.21, 6.63, 7.06], [-4.42, 4.42, 6.98], [-4.42, 4.43, 10.1], [-2.21, 6.63, 10.13], [-2.21, 6.63, 13.24], [-4.42, 4.42, 13.24], [-4.42, 4.42, 16.36], [-2.21, 6.63, 16.36], [-2.28, 6.67, 19.5], [-4.4, 4.41, 19.47], [0.01, 13.14, 22.57], [-2.52, 6.79, 22.61], [-2.21, 11.05, 7.06], [-4.42, 8.84, 6.98], [-4.42, 8.85, 10.1], [-2.21, 11.05, 10.13], [-2.21, 11.05, 13.24], [-4.42, 8.84, 13.24], [-4.42, 8.84, 16.36], [-2.21, 11.05, 16.36], [-2.2, 11.0, 19.44], [-4.49, 8.86, 19.54], [-4.51, 9.14, 22.8], [-2.04, 10.92, 22.41], [-6.63, 6.63, 7.06], [-4.42, 13.27, 6.98], [-4.42, 13.27, 10.1], [-6.63, 6.63, 10.13], [-2.21, 15.47, 13.24], [-4.42, 13.26, 13.24], [-4.42, 13.26, 16.36], [-2.21, 15.47, 16.36], [-2.2, 15.46, 19.53], [-4.37, 13.25, 19.42], [-4.42, 13.15, 22.49], [-2.26, 15.32, 22.97], [-6.63, 11.05, 7.06], [0.0, 0.0, 6.98], [-8.84, 8.85, 10.1], [-6.63, 11.05, 10.13], [-6.63, 11.05, 13.24], [-0.0, 0.0, 13.24], [-0.0, 0.0, 16.36], [-6.63, 11.05, 16.36], [-6.67, 11.08, 19.45], [-4.4, 17.66, 19.54], [-4.39, 17.58, 22.76], [-6.72, 11.23, 22.42], [2.21, 6.63, 7.06], [0.0, 4.42, 6.98], [0.0, 4.43, 10.1], [2.21, 6.63, 10.13], [2.21, 6.63, 13.24], [0.0, 4.42, 13.24], [0.0, 4.42, 16.36], [2.21, 6.63, 16.36], [2.23, 6.59, 19.44], [-0.09, 4.45, 19.5], [-0.03, 4.57, 22.67], [2.25, 6.52, 22.4], [-2.21, 2.21, 7.06], [0.0, 8.84, 6.98], [0.0, 8.85, 10.1], [-2.21, 2.21, 10.13], [2.21, 11.05, 13.24], [0.0, 8.84, 13.24], [-0.0, 8.84, 16.36], [2.21, 11.05, 16.36], [-2.17, 2.19, 19.54], [0.04, 8.81, 19.47], [0.06, 8.71, 22.54], [-2.06, 2.21, 22.96], [-2.88, 10.2, 42.75], [-0.64, 10.14, 43.42], [0.04, 8.79, 41.36], [-3.66, 11.78, 41.2], [-3.04, 10.53, 39.25], [-0.66, 10.2, 39.3], [0.04, 8.77, 37.3], [-3.66, 11.76, 37.3], [-3.05, 10.54, 35.33], [-0.68, 10.21, 35.33], [0.04, 8.77, 33.36], [-3.66, 11.76, 33.36], [-3.05, 10.54, 31.39], [-0.68, 10.21, 31.39], [0.04, 8.76, 29.48], [-3.64, 11.72, 29.39], [-3.11, 10.58, 27.33], [-0.72, 10.26, 27.48], [0.28, 8.45, 26.13], [-3.7, 11.78, 25.35], [3.31, 6.67, 42.75], [-3.29, 15.45, 43.42], [-2.61, 14.09, 41.36], [2.52, 8.24, 41.2], [3.15, 6.99, 39.25], [-3.32, 15.5, 39.3], [-2.61, 14.08, 37.3], [2.53, 8.22, 37.3], [3.13, 7.0, 35.33], [-3.33, 15.52, 35.33], [-2.61, 14.08, 33.36], [2.53, 8.22, 33.36], [3.13, 7.0, 31.39], [-3.33, 15.52, 31.39], [-2.62, 14.06, 29.41], [2.53, 8.21, 29.42], [3.18, 7.02, 27.44], [-3.31, 15.5, 27.4], [-2.47, 14.04, 25.51], [2.62, 8.18, 25.46], [0.66, 11.97, 42.75], [-1.52, 3.07, 43.42], [-0.84, 1.71, 41.36], [-4.55, 4.7, 41.2], [0.5, 12.3, 39.25], [-1.55, 3.12, 39.3], [-0.84, 1.7, 37.3], [-4.54, 4.68, 37.3], [0.48, 12.31, 35.33], [-1.57, 3.14, 35.33], [-0.84, 1.7, 33.36], [-4.54, 4.68, 33.36], [0.48, 12.31, 31.39], [-1.57, 3.14, 31.39], [-0.81, 1.68, 29.43], [-4.55, 4.73, 29.46], [0.48, 12.34, 27.53], [-1.58, 3.21, 27.51], [-0.93, 1.65, 25.68], [-4.48, 4.54, 25.54], [-6.41, 8.44, 42.75], [-4.17, 8.38, 43.42], [-3.5, 7.02, 41.36], [-7.2, 10.01, 41.2], [-6.58, 8.76, 39.25], [-4.2, 8.43, 39.3], [-3.49, 7.0, 37.3], [-7.19, 9.99, 37.3], [-6.59, 8.77, 35.33], [-4.22, 8.44, 35.33], [-3.49, 7.0, 33.36], [-7.19, 9.99, 33.36], [-6.59, 8.77, 31.39], [-4.22, 8.44, 31.39], [-3.54, 7.08, 29.33], [-7.16, 9.97, 29.42], [-6.63, 8.75, 27.41], [-4.2, 8.44, 27.19], [-3.19, 6.66, 25.53], [-7.31, 9.85, 25.46], [-0.22, 4.9, 42.75], [2.02, 4.84, 43.42], [-6.15, 12.32, 41.36], [-1.01, 6.47, 41.2], [-0.39, 5.22, 39.25], [1.99, 4.89, 39.3], [-6.15, 12.31, 37.3], [-1.0, 6.45, 37.3], [-0.4, 5.23, 35.33], [1.97, 4.91, 35.33], [-6.15, 12.31, 33.36], [-1.0, 6.45, 33.36], [-0.4, 5.23, 31.39], [1.97, 4.91, 31.39], [-6.11, 12.3, 29.45], [-1.04, 6.47, 29.46], [-0.35, 5.25, 27.54], [2.0, 4.92, 27.47], [-6.11, 11.97, 25.85], [-0.74, 6.3, 25.49]], "relaxed_positions_A": [[-2.21, 6.63, 7.06], [-4.42, 4.42, 6.98], [-4.42, 4.43, 10.1], [-2.21, 6.63, 10.13], [-2.21, 6.63, 13.24], [-4.42, 4.42, 13.24], [-4.42, 4.42, 16.36], [-2.21, 6.63, 16.36], [-2.27, 6.68, 19.49], [-4.4, 4.41, 19.48], [0.01, 13.14, 22.57], [-2.53, 6.8, 22.63], [-2.21, 11.05, 7.06], [-4.42, 8.84, 6.98], [-4.42, 8.85, 10.1], [-2.21, 11.05, 10.13], [-2.21, 11.05, 13.24], [-4.42, 8.84, 13.24], [-4.42, 8.84, 16.36], [-2.21, 11.05, 16.36], [-2.2, 11.01, 19.43], [-4.49, 8.86, 19.55], [-4.52, 9.14, 22.79], [-2.05, 10.94, 22.4], [-6.63, 6.63, 7.06], [-4.42, 13.27, 6.98], [-4.42, 13.27, 10.1], [-6.63, 6.63, 10.13], [-2.21, 15.47, 13.24], [-4.42, 13.26, 13.24], [-4.42, 13.26, 16.36], [-2.21, 15.47, 16.36], [-2.2, 15.46, 19.51], [-4.37, 13.25, 19.42], [-4.4, 13.17, 22.47], [-2.25, 15.33, 22.99], [-6.63, 11.05, 7.06], [0.0, 0.0, 6.98], [-8.84, 8.85, 10.1], [-6.63, 11.05, 10.13], [-6.63, 11.05, 13.24], [0.0, 0.0, 13.24], [0.0, 0.0, 16.36], [-6.63, 11.05, 16.36], [-6.67, 11.09, 19.45], [-4.4, 17.67, 19.55], [-4.39, 17.58, 22.75], [-6.72, 11.26, 22.46], [2.21, 6.63, 7.06], [0.0, 4.42, 6.98], [0.0, 4.43, 10.1], [2.21, 6.63, 10.13], [2.21, 6.63, 13.24], [0.0, 4.42, 13.24], [0.0, 4.42, 16.36], [2.21, 6.63, 16.36], [2.23, 6.6, 19.43], [-0.09, 4.46, 19.51], [-0.03, 4.6, 22.67], [2.25, 6.54, 22.41], [-2.21, 2.21, 7.06], [0.0, 8.84, 6.98], [0.0, 8.85, 10.1], [-2.21, 2.21, 10.13], [2.21, 11.05, 13.24], [0.0, 8.84, 13.24], [0.0, 8.84, 16.36], [2.21, 11.05, 16.36], [-2.17, 2.19, 19.51], [0.04, 8.82, 19.48], [0.06, 8.74, 22.54], [-2.05, 2.22, 23.01], [-2.86, 10.2, 42.76], [-0.62, 10.14, 43.43], [0.05, 8.78, 41.37], [-3.65, 11.77, 41.21], [-3.03, 10.52, 39.26], [-0.65, 10.19, 39.31], [0.06, 8.76, 37.31], [-3.64, 11.75, 37.31], [-3.04, 10.53, 35.34], [-0.67, 10.2, 35.34], [0.06, 8.76, 33.37], [-3.64, 11.75, 33.37], [-3.04, 10.53, 31.4], [-0.67, 10.2, 31.4], [0.04, 8.76, 29.47], [-3.63, 11.71, 29.41], [-3.12, 10.59, 27.33], [-0.73, 10.26, 27.47], [0.28, 8.44, 26.12], [-3.69, 11.77, 25.34], [3.33, 6.66, 42.76], [-3.28, 15.44, 43.43], [-2.6, 14.08, 41.37], [2.54, 8.23, 41.21], [3.16, 6.98, 39.26], [-3.3, 15.49, 39.31], [-2.6, 14.07, 37.31], [2.55, 8.21, 37.31], [3.15, 6.99, 35.34], [-3.32, 15.51, 35.34], [-2.6, 14.07, 33.37], [2.55, 8.21, 33.37], [3.15, 6.99, 31.4], [-3.32, 15.51, 31.4], [-2.62, 14.05, 29.41], [2.54, 8.2, 29.44], [3.18, 7.01, 27.44], [-3.31, 15.48, 27.42], [-2.47, 14.05, 25.5], [2.62, 8.17, 25.47], [0.67, 11.96, 42.76], [-1.51, 3.06, 43.43], [-0.83, 1.71, 41.37], [-4.53, 4.7, 41.21], [0.51, 12.29, 39.26], [-1.53, 3.11, 39.31], [-0.83, 1.69, 37.31], [-4.53, 4.67, 37.31], [0.5, 12.3, 35.34], [-1.55, 3.13, 35.34], [-0.83, 1.69, 33.37], [-4.53, 4.67, 33.37], [0.5, 12.3, 31.4], [-1.55, 3.13, 31.4], [-0.81, 1.67, 29.43], [-4.54, 4.71, 29.47], [0.48, 12.33, 27.53], [-1.57, 3.19, 27.51], [-0.94, 1.66, 25.65], [-4.48, 4.53, 25.54], [-6.4, 8.43, 42.76], [-4.16, 8.37, 43.43], [-3.48, 7.01, 41.37], [-7.19, 10.0, 41.21], [-6.56, 8.75, 39.26], [-4.19, 8.42, 39.31], [-3.48, 7.0, 37.31], [-7.18, 9.98, 37.31], [-6.58, 8.76, 35.34], [-4.2, 8.44, 35.34], [-3.48, 7.0, 33.37], [-7.18, 9.98, 33.37], [-6.58, 8.76, 31.4], [-4.2, 8.44, 31.4], [-3.53, 7.07, 29.32], [-7.15, 9.96, 29.43], [-6.63, 8.75, 27.42], [-4.21, 8.43, 27.2], [-3.18, 6.65, 25.52], [-7.32, 9.82, 25.46], [-0.21, 4.89, 42.76], [2.03, 4.83, 43.43], [-6.13, 12.31, 41.37], [-1.0, 6.46, 41.21], [-0.38, 5.22, 39.26], [2.0, 4.88, 39.31], [-6.13, 12.3, 37.31], [-0.99, 6.44, 37.31], [-0.39, 5.23, 35.34], [1.98, 4.9, 35.34], [-6.13, 12.3, 33.37], [-0.99, 6.44, 33.37], [-0.39, 5.23, 31.4], [1.98, 4.9, 31.4], [-6.11, 12.29, 29.43], [-1.04, 6.46, 29.47], [-0.34, 5.24, 27.55], [2.0, 4.9, 27.45], [-6.12, 11.96, 25.79], [-0.73, 6.27, 25.49]], "largest_force_eV_per_A": 0.048}, "run_times": ["structure search with the learned potential PET-MAD and D3 (172 atoms): 394 s on 16 vCPUs (AMD EPYC).", "r²SCAN+rVV10 potentials and edges of a bulk crystal in our DFT code, 2 runs (2 to 4 atoms): 5 to 7 s each on 16 vCPUs (AMD EPYC, Intel Xeon).", "HSE06 band edges of a bulk crystal in our DFT code, 2 runs (2 to 4 atoms): 6 to 7 s each on 16 vCPUs (AMD EPYC).", "r²SCAN+rVV10 relaxation of a slab in our DFT code, 5 runs (72 to 172 atoms): 57 to 413 s each on 16 vCPUs (Intel Xeon).", "r²SCAN+rVV10 single point of a slab in our DFT code, 5 runs (72 to 172 atoms): 26 to 157 s each on 16 vCPUs (Intel Xeon)."]}